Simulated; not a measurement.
{"formula": "Fr2PdBr5", "space_group": "P4/mmm", "property": "band gap", "method": {"name": "HSE06, without phonons or spin–orbit coupling", "program": "dft", "known_error": "We have no test on such magnets, and in our tests on 44 magnetic insulators of 3d metals HSE06 missed the measured gap by 0.7 eV on average."}, "notes": ["Whether the gap is direct is judged in the zone of the magnetic cell, which is twice as large as the crystal's primitive cell and folds its bands.", "HSE06 with spin–orbit coupling isn't set up here for magnets.", "Spin–orbit coupling, which is left out, may change this gap.", "The remaining notes are on the crystal's structure and ground state.", "Nearly all the compounds of Fr from which the hull is built are copies of like elements' compounds, so a missing competing phase is likelier than usual.", "r²SCAN+rVV10 can choose the wrong magnetic order, or give one to a crystal that really has none."], "structure": {"cell": {"a": 7.515, "c": 5.362}, "sites": [["Fr", "2e", 0, 0.5, 0.5], ["Pd", "1a", 0, 0, 0], ["Br", "1b", 0, 0, 0.5], ["Br", "4j", 0.2345, 0.2345, 0]], "relaxed_in": "r²SCAN+rVV10", "starting_structure": "a guess, made by putting other elements into another crystal's structure, with its cell estimated from like compounds, by learned potentials and a fit to DFT's volumes"}, "values": {"band_gap_eV": 1.08, "gap_type": "indirect", "least_direct_gap_eV": 1.2, "band_gap_with_spin_orbit_eV": null, "sizes_of_the_largest_moments_within_atomic_spheres_μB": {"Pd": 0.38}}, "ground_state": {"method": "r²SCAN+rVV10", "program": "dft", "energy_above_hull_meV_per_atom": 0, "band_gap_eV": 0.15, "magnetic_order": "antiferromagnetic"}, "run_times": {"this_property": ["HSE06 single point with band energies, 3 runs (16 atoms, 8 k-points, spin-polarised): from 79 s (bands at 14 k-points) to 94 s (bands at 15 k-points) on 32 vCPUs (Intel Xeon), summing to 4.3 min."]}}